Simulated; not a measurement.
{"material": "I-42d ZnSiAs₂(110) on P-4m2 AlGaAs₂(100) [zincblende (110)]", "family": "junctions of semiconductors and insulators", "design": {"substrate": "AlGaAs2", "film": "ZnSiAs2", "fit": 1}, "method": "One abrupt interface between two stoichiometric slabs in vacuum, at 0 K, with the film strained to the substrate. Indices are on the axes of each space group's standard setting. Each crystal was relaxed beforehand in r²SCAN+rVV10 in VASP. The learned potential PET-MAD ranked its faces and endings, and with D3 chose the arrangement, and but for magnetic metals and some other magnets set the film's thinning and inner displacements and each slab's far face, which DFT holds as they are. r²SCAN+rVV10 in our DFT code (PAW, 480 eV, dipole correction) relaxed up to 6 Å on each side of the interface, and the same atoms of each slab alone, for up to three pairs of endings. The values are those of the pair with the highest work of separation less the cost of its two cuts, which is the potential's less what the bare slabs gain in DFT. Band edges are those of the unstrained bulk crystals in HSE06, plus any spin–orbit shift from r²SCAN in VASP, lined up by the atoms' potentials in each slab's middle, and followed to the interface along any field there.", "check_against_measurements": {"summary": "The valence offsets were compared with published measurements on 103 pairs, whatever face was measured, and the conduction offsets on 40, many of them derived from measured gaps. They were 0.91 and 0.93 eV off (root mean square). Half of the valence offsets were within 0.38 eV, but 19 missed by over 1 eV, and the worst by 3.9 eV. Sorted afterwards, those with a face that is said to be made neutral by a partly filled plane, or with a warning of a field, did no better than predicting no change, and those with a gap of over 6 eV were about 1.2 eV off. The work and the dipole are unchecked. About a fifth of the library was added after this comparison: most of its magnets, ordered alloys and semimetals, every crystal of over 24 atoms, and those with Pr, Nd or a noble gas.", "properties": {"valence offset": {"bar": "missed, with a mean error in a change of 0.92 eV, against a bar of 0.35 and 1.76 for predicting no change", "least_change_taken_as_resolved": "0.95 eV"}, "conduction offset": {"bar": "missed, with a mean error in a change of 0.70 eV, against a bar of 0.35 and 1.42 for predicting no change", "least_change_taken_as_resolved": "0.95 eV"}}}, "known_limit": "Our DFT code often warns that a k-mesh, which is shifted off Γ, lacks the crystal's symmetry. For 107 bulk crystals with that warning, the HSE06 gaps were within 0.1 eV of VASP's. Its effect on the slabs is untested.", "warnings": ["Under this face, AlGaAs₂'s ordered cell has planes with unlike shares of Ga and Al, where a random alloy's are alike. So its bare levels and the values belong to this ordering and ending, and needn't be the alloy's.", "AlGaAs₂ is a small ordered cell, which stands for a crystal whose mixed atoms are usually disordered. Its gap and band edges may differ from a random one's by a few tenths of an eV.", "Nothing tests how far the two crystals would react in time, or whether this interface could be grown. Other faces, endings or oxygen contents can give very different values."], "substrate": {"formula": "AlGaAs2", "space_group": "P-4m2", "lattice_lengths_A": [3.996, 3.996, 5.672], "face": "(100)", "cells_in_the_ending": 1, "outer_planes_before_relaxing": "AlAs, GaAs at 2.0 Å", "on_the_relaxed_bare_face": "each element's outermost atom lies at a depth of 0.0 Å for As, 0.7 Å for Al and 2.1 Å for Ga", "hse06_gap_eV": 1.75, "r2scan_rvv10_gap_without_spin_orbit_coupling_eV": 1.46, "spin_orbit_coupling_included": true, "bare_ionisation_energy_eV": 5.41, "bare_electron_affinity_eV": 3.66}, "film": {"formula": "ZnSiAs2", "space_group": "I-42d", "lattice_lengths_A": [5.592, 5.592, 10.902], "face": "(110)", "cells_in_the_ending": 1, "outer_planes_before_relaxing": "ZnSiAs₂, ZnSiAs₂ at 2.0 Å", "on_the_relaxed_bare_face": "each element's outermost atom lies at a depth of 0.0 Å for As, 0.8 Å for Zn and 0.8 Å for Si", "note": "The lattice lengths are the unstrained crystal's, and the bare levels the strained film's.", "hse06_gap_eV": 1.69, "r2scan_rvv10_gap_without_spin_orbit_coupling_eV": 1.37, "spin_orbit_coupling_included": true, "bare_ionisation_energy_eV": 5.45, "bare_electron_affinity_eV": 3.75}, "fit": "1 cell of ZnSiAs₂(110) on 2 of AlGaAs₂(100), with [1-1-1] along [011], in 45.3 Å² and 96 atoms; the film is strained by +4.0% and +1.1% in the plane and −1.4% along its normal", "values": {"valence_offset_eV": 0.14, "conduction_offset_eV": 0.08, "work_of_separation_J_per_m2": 1.84, "shortest_distance_across_A": 2.39, "interface_dipole_eV": 0.17, "alignment": "between types I and II, as the two conduction edges are nearly level"}, "standard_errors": {}, "definitions": {"valence_offset_eV": "The film's valence edge less the substrate's.", "conduction_offset_eV": "The film's conduction edge less the substrate's.", "work_of_separation_J_per_m2": "The energy to part the interface into two relaxed slabs, with the film still strained.", "shortest_distance_across_A": "The shortest distance between an atom of the substrate and one of the film.", "interface_dipole_eV": "How far joining raises the film's levels against the substrate's, from where a common vacuum level puts them."}, "search": ["the learned potential PET-MAD, with D3's dispersion, relaxed 32 placings of 2 pairs of endings, and has a work of separation of 1.86 J/m² for this one", "AlGaAs₂ ends, before relaxing and in one cell of its face, in AlAs, GaAs at 2.0 Å", "ZnSiAs₂ ends, before relaxing and in one cell of its face, in ZnSiAs₂, ZnSiAs₂ at 2.0 Å", "AlGaAs₂'s indices are on its ordered cell's axes, and its (100) is the (110) face of its parent zincblende"], "other_endings": ["in the same DFT with AlGaAs₂ ending in GaAs, AlAs at 2.0 Å, which ranks 0.16 J/m² behind: valence offset +0.13 eV, conduction offset +0.08 eV, dipole +0.07 eV and work of separation 1.68 J/m², with a bare ionisation energy of 5.51 eV for AlGaAs₂ and Si–As nearest across (its joined cell's furthest atom, of Ga, moved 0.07 Å)"], "bonding": "shortest distance across 2.39 Å (Si–As, the film's atom first); contacts within 1.17 times their covalent radii and 0.7 Å of both atoms' shortest: Si–As 2.2 per nm² at 2.39 Å, Zn–As 2.2 per nm² at 2.42 Å, As–Al 4.4 per nm² at 2.43–2.50 Å", "structure": {"cell_A": [[3.996, 5.672, 0.0], [-3.996, 5.672, 0.0], [0.0, 0.0, 60.48]], "symbols": "Ga As Al As Ga As Al As Ga As Al As Ga As Al As Ga As Al As Ga As Al As Ga As Al As Ga As Al As Ga As Al As Ga As Al As Ga As Al As Ga As Al As As Zn Si As As Zn Si As As Zn Si As As Zn Si As As Zn Si As As Zn Si As As Zn Si As As Zn Si As As Zn Si As As Zn Si As As Zn Si As As Zn Si As", "substrate_atoms": 48, "positions_from_the_learned_potential_A": [[-0.0, 10.93, 7.99], [1.99, 4.08, 7.3], [2.0, 2.85, 9.43], [-0.0, 1.43, 9.55], [0.0, 11.33, 11.54], [2.0, 4.22, 11.5], [2.0, 2.84, 13.52], [0.0, 1.42, 13.52], [0.0, 0.0, 15.52], [2.0, 4.25, 15.52], [2.0, 2.84, 17.52], [0.0, 1.42, 17.52], [0.0, 0.0, 19.52], [2.0, 4.25, 19.52], [2.0, 2.84, 21.51], [0.0, 1.42, 21.51], [0.0, 0.0, 23.51], [2.0, 4.25, 23.51], [1.99, 2.83, 25.5], [-0.01, 1.42, 25.52], [-0.01, 11.32, 27.51], [1.98, 4.25, 27.49], [-1.94, 8.53, 29.49], [0.01, 1.42, 29.54], [-0.0, 5.25, 7.99], [-2.0, 4.08, 7.3], [-2.0, 2.85, 9.43], [-0.0, 7.1, 9.55], [0.0, 5.65, 11.54], [-2.0, 4.22, 11.5], [-2.0, 2.84, 13.52], [0.0, 7.09, 13.52], [0.0, 5.67, 15.52], [-2.0, 4.25, 15.52], [-2.0, 2.84, 17.52], [0.0, 7.09, 17.52], [0.0, 5.67, 19.52], [-2.0, 4.25, 19.52], [-2.0, 2.84, 21.51], [0.0, 7.09, 21.51], [0.0, 5.67, 23.51], [-2.0, 4.25, 23.51], [1.99, 8.51, 25.51], [-0.01, 7.1, 25.49], [-0.0, 5.7, 27.49], [-1.99, 4.25, 27.52], [1.93, 8.49, 29.5], [-0.02, 7.08, 29.49], [0.05, 1.35, 53.18], [2.05, 8.16, 52.43], [-2.14, 8.1, 52.38], [-0.13, 6.99, 52.91], [1.98, 4.32, 50.99], [0.01, 0.11, 51.01], [-0.01, 5.68, 50.94], [-1.99, 4.32, 50.86], [0.03, 7.11, 49.01], [2.0, 2.87, 48.97], [1.97, 8.53, 48.97], [-0.06, 1.47, 48.94], [-2.06, 4.29, 47.07], [-0.02, 5.7, 47.03], [-0.01, 0.03, 47.03], [2.03, 4.31, 46.98], [0.03, 1.47, 45.13], [-2.02, 2.87, 45.08], [1.98, 2.86, 45.08], [-0.07, 7.13, 45.04], [1.93, 4.29, 43.17], [-0.02, 0.03, 43.14], [-0.01, 5.7, 43.13], [-1.97, 4.31, 43.08], [0.03, 7.14, 41.23], [1.97, 2.87, 41.18], [-2.01, 2.86, 41.18], [-0.07, 1.46, 41.14], [-2.06, 4.29, 39.28], [-0.02, 5.7, 39.24], [-0.01, 0.03, 39.23], [2.03, 4.31, 39.18], [0.03, 1.47, 37.33], [-2.02, 2.87, 37.28], [1.98, 2.86, 37.28], [-0.07, 7.13, 37.24], [1.94, 4.3, 35.39], [-0.02, 0.04, 35.34], [-0.02, 5.69, 35.34], [-1.98, 4.3, 35.29], [0.02, 7.14, 33.45], [1.99, 2.88, 33.41], [1.98, 8.52, 33.39], [-0.04, 1.47, 33.35], [-2.04, 4.32, 31.49], [0.05, 5.71, 31.47], [3.92, 5.67, 31.46], [2.02, 4.29, 31.45]], "relaxed_positions_A": [[-0.0, 10.93, 7.99], [1.99, 4.08, 7.3], [2.0, 2.85, 9.43], [-0.0, 1.43, 9.55], [0.0, 11.33, 11.54], [2.0, 4.22, 11.5], [2.0, 2.84, 13.52], [0.0, 1.42, 13.52], [0.0, 0.0, 15.52], [2.0, 4.25, 15.52], [2.0, 2.84, 17.52], [0.0, 1.42, 17.52], [0.0, 0.0, 19.52], [2.0, 4.25, 19.52], [2.0, 2.84, 21.51], [0.0, 1.42, 21.51], [0.0, 0.0, 23.51], [2.0, 4.25, 23.51], [2.0, 2.83, 25.5], [-0.0, 1.42, 25.52], [-0.01, 11.32, 27.52], [1.97, 4.25, 27.49], [-1.94, 8.53, 29.5], [0.01, 1.42, 29.54], [-0.0, 5.25, 7.99], [-2.0, 4.08, 7.3], [-2.0, 2.85, 9.43], [-0.0, 7.1, 9.55], [0.0, 5.65, 11.54], [-2.0, 4.22, 11.5], [-2.0, 2.84, 13.52], [0.0, 7.09, 13.52], [0.0, 5.67, 15.52], [-2.0, 4.25, 15.52], [-2.0, 2.84, 17.52], [0.0, 7.09, 17.52], [0.0, 5.67, 19.52], [-2.0, 4.25, 19.52], [-2.0, 2.84, 21.51], [0.0, 7.09, 21.51], [0.0, 5.67, 23.51], [-2.0, 4.25, 23.51], [1.99, 8.51, 25.51], [-0.0, 7.1, 25.49], [-0.0, 5.7, 27.49], [-1.99, 4.25, 27.52], [1.93, 8.49, 29.51], [-0.02, 7.07, 29.49], [0.06, 1.35, 53.2], [2.05, 8.17, 52.45], [-2.14, 8.11, 52.4], [-0.12, 6.99, 52.93], [1.98, 4.32, 51.01], [0.01, 0.11, 51.03], [-0.0, 5.68, 50.96], [-1.98, 4.32, 50.88], [0.03, 7.11, 49.03], [2.0, 2.87, 48.99], [1.97, 8.53, 48.99], [-0.06, 1.47, 48.96], [-2.06, 4.3, 47.09], [-0.02, 5.71, 47.05], [-0.01, 0.03, 47.05], [2.03, 4.31, 47.0], [0.03, 1.47, 45.15], [-2.02, 2.87, 45.09], [1.99, 2.87, 45.1], [-0.06, 7.13, 45.05], [1.94, 4.3, 43.19], [-0.02, 0.03, 43.15], [-0.01, 5.7, 43.15], [-1.97, 4.31, 43.1], [0.03, 7.14, 41.25], [1.98, 2.87, 41.2], [-2.01, 2.87, 41.2], [-0.06, 1.46, 41.16], [-2.06, 4.3, 39.29], [-0.02, 5.71, 39.25], [-0.01, 0.03, 39.25], [2.03, 4.31, 39.2], [0.03, 1.47, 37.35], [-2.02, 2.87, 37.3], [1.99, 2.87, 37.3], [-0.06, 7.13, 37.26], [1.93, 4.3, 35.41], [-0.02, 0.03, 35.35], [-0.01, 5.7, 35.36], [-1.96, 4.3, 35.3], [0.03, 7.14, 33.47], [1.99, 2.88, 33.43], [1.99, 8.52, 33.41], [-0.05, 1.47, 33.35], [-2.05, 4.32, 31.51], [0.05, 5.7, 31.49], [3.91, 5.67, 31.47], [2.03, 4.29, 31.46]], "largest_force_eV_per_A": 0.01}, "run_times": ["structure search with the learned potential PET-MAD and D3 (96 atoms): 207 s on 16 vCPUs (AMD EPYC).", "r²SCAN+rVV10 potentials and edges of a bulk crystal in our DFT code, 2 runs (4 to 8 atoms): 7 to 8 s each on 16 vCPUs (AMD EPYC, Intel Xeon).", "HSE06 band edges of a bulk crystal in our DFT code, 2 runs (4 to 8 atoms): 9 to 18 s each on 16 vCPUs (AMD EPYC, Intel Xeon).", "r²SCAN+rVV10 relaxation of a slab in our DFT code, 5 runs (48 to 96 atoms): 64 to 323 s each on 16 vCPUs (AMD EPYC, Intel Xeon).", "r²SCAN+rVV10 single point of a slab in our DFT code, 5 runs (48 to 96 atoms): 37 to 198 s each on 16 vCPUs (AMD EPYC, Intel Xeon)."]}